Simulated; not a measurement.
{"material": "amorphous Si₇₁Y₁₃Al₉Ti₇ oxynitride with 5% N", "family": "silicate, aluminate and oxynitride glasses", "design": {"Al": 9, "Mg": 0, "Sr": 0, "La": 0, "Y": 13, "Sc": 0, "Ta": 0, "Ti": 7, "nitrogen": 5}, "nominal_atomic_percent": {"Si": 24.97, "Y": 4.57, "Al": 3.17, "Ti": 2.46, "O": 61.59, "N": 3.24}, "method": "One small cell of this glass, which a learned potential quenched from the melt. r²SCAN in the DFT code relaxed the atoms without spin, in a cell whose volume the potential had set, and HSE06 was run on the result. A gap lies between a cell's highest filled and lowest empty levels at Γ, so tail and defect states count. The formation energy is from the elements' crystals and O₂ and N₂ molecules, with no correction. The quench is many orders of magnitude faster than any real melt's, and the glass has no hydrogen or pores, so a deposited film may be denser or lighter. This composition may crystallise, unmix or lose nitrogen when it is really melted.", "check_against_measurements": "None of these values has been checked against measurements.", "atoms_in_the_cell": {"Al": 2, "N": 3, "O": 49, "Si": 21, "Ti": 2, "Y": 3}, "shows_crystalline_order": false, "formation_energy_ev_per_atom": -2.881, "r2scan_gap_ev": 2.652, "hse06_gap_ev": 3.853, "relaxation": {"converged": true, "steps": 8, "energy_change_ev": -0.121, "largest_force_left_ev_per_angstrom": 0.043}, "structure_from_the_learned_potential": {"cubic_cell_side_angstrom": 10.489, "positions_angstrom": {"Al": [[2.568, 2.324, 9.812], [3.706, 4.614, 4.719]], "N": [[10.377, 7.074, 6.776], [6.644, 3.089, 7.866], [6.998, 8.77, 9.745]], "O": [[5.347, 7.692, 7.6], [4.564, 6.181, 5.021], [3.078, 6.409, 9.986], [10.283, 4.811, 4.692], [4.911, 4.681, 9.243], [6.286, 0.426, 8.221], [4.131, 1.938, 8.967], [0.885, 1.784, 9.511], [8.453, 7.056, 0.85], [2.248, 4.121, 8.832], [6.381, 8.321, 1.943], [8.765, 0.497, 9.327], [2.43, 9.153, 0.307], [2.318, 4.785, 3.692], [6.633, 1.063, 0.17], [7.301, 3.71, 10.321], [4.951, 3.677, 3.851], [3.129, 3.512, 5.938], [8.301, 6.62, 5.153], [2.273, 1.118, 6.779], [1.492, 9.206, 5.839], [8.58, 4.224, 6.43], [2.684, 1.215, 0.859], [2.471, 9.885, 2.851], [8.1, 1.475, 5.926], [9.999, 5.082, 9.678], [8.851, 0.516, 3.484], [3.291, 3.672, 0.512], [3.287, 1.244, 4.425], [8.913, 9.276, 5.483], [3.06, 7.184, 1.934], [7.671, 4.285, 3.995], [8.5, 9.685, 1.248], [8.827, 1.877, 1.294], [0.155, 5.476, 2.261], [5.944, 5.526, 2.342], [7.874, 7.977, 7.391], [4.223, 8.977, 4.712], [0.165, 10.486, 7.76], [7.016, 5.957, 8.809], [1.143, 7.034, 4.347], [0.788, 7.306, 0.335], [2.608, 7.073, 6.614], [0.085, 0.878, 5.335], [4.911, 0.32, 2.765], [6.458, 2.872, 2.074], [9.506, 2.524, 7.901], [4.861, 1.577, 6.456], [0.368, 0.15, 1.596]], "Si": [[9.289, 0.412, 1.924], [5.402, 1.792, 7.979], [6.495, 4.41, 9.055], [7.373, 2.384, 0.783], [8.696, 5.045, 5.007], [3.778, 10.276, 3.752], [8.115, 2.733, 6.997], [10.114, 1.194, 8.727], [9.04, 0.377, 5.079], [7.552, 8.408, 0.882], [1.954, 10.323, 1.357], [3.385, 1.933, 5.926], [8.929, 7.769, 6.211], [2.376, 7.506, 0.534], [0.908, 5.541, 3.685], [3.393, 4.814, 9.8], [7.201, 0.002, 9.488], [1.043, 0.144, 6.415], [1.21, 7.593, 5.898], [6.327, 4.197, 3.094], [6.77, 7.569, 8.472]], "Ti": [[9.989, 6.106, 0.653], [4.265, 7.613, 6.137]], "Y": [[4.896, 7.293, 2.909], [4.19, 2.247, 2.161], [0.332, 4.802, 7.826]]}}, "structure_relaxed_by_dft": {"cubic_cell_side_angstrom": 10.489, "positions_angstrom": {"Al": [[2.575, 2.308, 9.838], [3.738, 4.605, 4.745]], "N": [[10.398, 7.074, 6.794], [6.649, 3.08, 7.857], [7.016, 8.768, 9.724]], "O": [[5.351, 7.675, 7.587], [4.593, 6.186, 5.028], [3.072, 6.403, 9.971], [10.299, 4.833, 4.662], [4.909, 4.679, 9.239], [6.303, 0.41, 8.212], [4.149, 1.947, 8.974], [0.883, 1.792, 9.526], [8.425, 7.068, 0.895], [2.241, 4.138, 8.8], [6.28, 8.347, 1.86], [8.752, 0.548, 9.337], [2.395, 9.123, 0.331], [2.349, 4.799, 3.727], [6.616, 1.08, 0.156], [7.287, 3.72, 10.322], [4.98, 3.679, 3.857], [3.183, 3.493, 5.951], [8.325, 6.629, 5.134], [2.264, 1.138, 6.812], [1.516, 9.216, 5.89], [8.591, 4.239, 6.407], [2.692, 1.185, 0.882], [2.46, 9.854, 2.867], [8.134, 1.481, 5.926], [9.919, 5.05, 9.743], [8.85, 0.515, 3.483], [3.279, 3.663, 0.488], [3.275, 1.218, 4.449], [8.964, 9.278, 5.489], [2.98, 7.121, 1.932], [7.691, 4.316, 3.962], [8.448, 9.706, 1.251], [8.822, 1.887, 1.293], [0.213, 5.551, 2.259], [5.951, 5.517, 2.303], [7.886, 7.964, 7.368], [4.21, 8.954, 4.708], [0.129, 0.024, 7.756], [7.031, 5.955, 8.806], [1.195, 7.055, 4.375], [0.753, 7.28, 0.239], [2.638, 7.067, 6.629], [0.116, 0.869, 5.312], [4.885, 0.313, 2.776], [6.455, 2.871, 2.067], [9.52, 2.556, 7.903], [4.86, 1.52, 6.47], [0.354, 0.135, 1.591]], "Si": [[9.28, 0.418, 1.917], [5.408, 1.766, 7.983], [6.487, 4.411, 9.044], [7.37, 2.388, 0.772], [8.721, 5.058, 4.976], [3.76, 10.258, 3.76], [8.13, 2.748, 6.985], [10.11, 1.216, 8.737], [9.072, 0.377, 5.072], [7.516, 8.41, 0.883], [1.946, 10.3, 1.375], [3.393, 1.909, 5.941], [8.954, 7.762, 6.199], [2.34, 7.476, 0.523], [0.944, 5.578, 3.693], [3.38, 4.808, 9.78], [7.205, 0.004, 9.494], [1.038, 0.161, 6.436], [1.231, 7.603, 5.921], [6.336, 4.209, 3.076], [6.777, 7.567, 8.446]], "Ti": [[9.96, 6.133, 0.681], [4.269, 7.607, 6.123]], "Y": [[4.855, 7.26, 2.856], [4.202, 2.234, 2.175], [0.283, 4.835, 7.916]]}}, "run_times": ["a learned potential's quench at 7 K/ps in LAMMPS, 4 melts to a run, 4 runs (401 atoms): 5,648 to 5,798 s each on 4 vCPUs (AMD EPYC).", "a learned potential's quench of 6 small cells in LAMMPS (82 atoms): 468 s on 4 vCPUs (AMD EPYC).", "r²SCAN relaxation, 6 runs (80 to 82 atoms): 29 to 107 s each on 16 vCPUs (AMD EPYC).", "r²SCAN single point, 6 runs (80 to 82 atoms): 7 to 15 s each on 16 vCPUs (AMD EPYC).", "HSE06 single point, 6 runs (80 to 82 atoms): 13 to 25 s each on 16 vCPUs (AMD EPYC)."]}